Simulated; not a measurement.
{"formula": "GdNb6Cl18", "space_group": "R-3", "property": "magnetic ground state among collinear orders", "method": {"name": "r²SCAN+rVV10", "program": "dft", "known_error": "On compounds whose moments are Gd's in our tests, it told rightly whether a magnet has a net moment or is an antiferromagnet in 74 of 88, and gave a net moment to 14 of the 68 antiferromagnets. Its competing phases and elements may have used any of our builds. Put on one zero, their energies agreed within 0.13 meV per atom in nine of ten, but about one magnetic run in fifty ended in another state."}, "notes": ["The moments are spins alone, and a site's is that within a sphere whose radius is about 0.4 of its atom's shortest bond."], "caution": "Some of these results are doubtful; see the notes after them.", "values": {"magnetic_order": "ferromagnetic", "kind_of_order_is_decided_in_this_method": false, "net_moment_μB_per_formula_unit": 8.0, "magnetisation_T": 0.15, "site_moments_μB": {"Gd": 6.95, "Nb": 0.07}, "list_of_orders": [{"order": "spins opposed in 2/3 of the Gd–Gd pairs at 9.26 Å and 2/3 at 10.02 Å", "energy_meV_per_magnetic_atom": -0.3}, {"order": "spins opposed in 2/3 of the Gd–Gd pairs at 9.26 Å and 1/3 at 10.02 Å", "energy_meV_per_magnetic_atom": 0.0}, {"order": "spins opposed in none of the Gd–Gd pairs at 9.26 Å and all at 10.02 Å", "energy_meV_per_magnetic_atom": 0.0}, {"order": "parallel spins", "energy_meV_per_magnetic_atom": 0}]}, "structure": {"cell": {"a": 9.257, "c": 25.424}, "sites": [["Gd", "3a", 0, 0, 0], ["Nb", "18f", 0.0391, 0.2002, 0.5474], ["Cl", "18f", 0.0363, 0.2525, 0.9397], ["Cl", "18f", 0.0451, 0.2321, 0.3902], ["Cl", "18f", 0.0578, 0.2472, 0.1672]], "relaxed_in": "r²SCAN+rVV10", "starting_structure": "a guess, made by putting other elements into another crystal's structure, and relaxing or resizing it with learned potentials"}, "ground_state": {"method": "r²SCAN+rVV10", "program": "dft", "energy_above_hull_meV_per_atom": 7}, "notes_on_the_results": {"notes": ["By their coarse meshes of k-points, the list's energies can be several meV off.", "The magnetic order is undecided, since the lowest states are too close to rank with confidence. One of them has opposed spins and no net moment, and the values are for another. The spins lie 9.3 Å or more apart and hardly couple, so they would be paramagnetic at all but the lowest temperatures.", "No state is clearly lower than this one, of those found from four collinear starts. The list's distances and energies, per Gd, are from rougher runs with fewer k-points, on the structure relaxed from parallel spins. With the full k-points, and relaxed only where that promised a gain, the best other state lies 0.3 meV per Gd lower. That is so slight that parallel spins are shown by convention.", "In r²SCAN+rVV10, a gap as narrow as this crystal's is often half the real one, or less."]}}